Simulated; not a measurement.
{"formula": "Ce6CdSi2S14", "space_group": "P3", "property": "effective masses", "method": {"name": "r²SCAN without spin–orbit coupling or phonons, as the bare bands' conductivity masses, averaged over each edge's carriers at 300 K", "program": "The DFT code and BoltzTraP2 26.3.1"}, "notes": ["A carrier's mass is the harmonic mean over directions.", "The distance to the next band is the least at one k-point, among the states within 0.1 eV of the edge.", "A density-of-states mass is that of one band with both spins which would hold as many carriers.", "Spin–orbit coupling splits a degenerate valence top, and can make the holes' density-of-states mass lighter.", "The moments are held in their order, which a real crystal may have lost at 300 K. Another order, even of nearly the same energy, can halve or double a heavy mass.", "Values are capped at 50 mₑ. A heavier mass is only rough, and the interpolation's noise can make it far too light.", "The remaining notes are on the crystal's structure and ground state.", "r²SCAN leaves the 4f electron of trivalent Ce at the Fermi level, which can make an insulator a metal. A partly filled 4f shell has several states in r²SCAN, and a calculation can end in one that is up to 0.1 eV per atom above the lowest.", "r²SCAN can choose the wrong magnetic order, or give one to a crystal that really has none."], "caution": "Some of these results are doubtful; see the notes after them.", "values": {"electron_mass_mₑ": 28, "electron_masses_by_direction_mₑ": {"in the ab plane": 39, "along c": 18}, "electron_density_of_states_mass_mₑ": 7.6, "effective_density_of_conduction_states_at_300_K_per_cm3": 5.3e+20, "conduction_bottom_at": "K", "distance_to_the_next_conduction_band_of_its_spin_eV": 0.0, "distance_to_the_conduction_bottom_of_the_other_spin_eV": 0.26, "hole_mass_mₑ": "over 50", "hole_masses_by_direction_mₑ": {"in the ab plane": "over 50", "along c": "over 50"}, "hole_density_of_states_mass_mₑ": 24, "effective_density_of_valence_states_at_300_K_per_cm3": 2.9e+21, "valence_top_at": "Γ", "distance_to_the_next_valence_band_of_its_spin_eV": 0.0, "distance_to_the_valence_top_of_the_other_spin_eV": 1.18}, "structure": {"cell": {"a": 10.311, "c": 5.761}, "sites": [["Ce", "3d", 0.1238, 0.3578, 0], ["Ce", "3d", 0.3579, 0.2335, 0.4945], ["Cd", "1a", 0, 0, 0.7583], ["Si", "1b", "1/3", "2/3", 0.4137], ["Si", "1c", "2/3", "1/3", 0.9063], ["S", "1b", "1/3", "2/3", 0.778], ["S", "1c", "2/3", "1/3", 0.2712], ["S", "3d", 0.0878, 0.2537, 0.5188], ["S", "3d", 0.1153, 0.5905, 0.272], ["S", "3d", 0.2527, 0.1675, 0.0067], ["S", "3d", 0.5248, 0.115, 0.7662]], "relaxed_in": "r²SCAN", "starting_structure": "a guess, made by putting other elements into another crystal's structure, and relaxing or resizing it with learned potentials"}, "ground_state": {"method": "r²SCAN", "program": "dft", "energy_above_hull_meV_per_atom": 0, "magnetic_order": "ferromagnetic", "kind_of_order_is_decided_in_this_method": false}, "notes_on_the_results": {"notes": ["The valence band comes within 0.02 eV of its top at K too.", "Holes, whose edge lies at Γ: 410 mₑ in the ab plane and 90 along c, with a harmonic mean of 190. Their band comes within 0.02 eV of that edge at K, where the gap counts as direct. Their density-of-states mass, that of one band with both spins which would hold as many carriers as all their valleys do, is 23.8 mₑ. Two bands of one spin meet at the edge, to within 5 meV. The other spin's edge lies about 1.18 eV lower.", "HSE06 puts the valence top at M, so the holes' masses may differ from these.", "The gap of these bands, 0.84 eV, is well under HSE06's, 2.69, so their edges may be other states than the real ones, or have other shapes.", "The conduction band may be cerium's 4f, which r²SCAN misplaces.", "The remaining notes are on the crystal's structure and ground state.", "The magnetic order is undecided, since the lowest states are too close to rank with confidence.", "Beside the open 4f shell of trivalent Ce, the gap in r²SCAN usually opens at the 4f levels, and one of this size was typically a third of HSE06's in our tests."], "on_the_method": {"known_error": "We have no test on magnets or on bands as narrow as its electrons' and holes', whose masses depend strongly on the functional, and whose real carriers often hop as small polarons."}}, "run_times": {"this_property": ["r²SCAN single point with band energies, 5 runs (23 atoms, 112 k-points, spin-polarised): from 15 min (bands at 62 k-points) to 40 min (bands at 320 k-points) on 16 vCPUs, summing to 2.5 h.", "BoltzTraP2, band interpolation and Boltzmann transport (23 atoms, 26 bands, 52 irreducible k-points): 10 s on 4 vCPUs (Intel Xeon).", "Together these used 40 vCPU-hours."]}}